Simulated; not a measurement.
{"series": "Bi clusters on hydroxylated monoclinic HfO₂(-111), with 2.3 terminal OH and 2.3 bridging OH per nm²", "what_changes": "the number of atoms", "about": "These values are gathered from the members' own records, and the series may have further members that aren't given here. A pair of members is compared in the methods that have both. The methods disagree on it if two put it in opposite orders, each by more than any stated margin, and it's otherwise too close to tell if one is within that margin. Signs are counted likewise. A percentage is null where the mean size is within the margin. Agreement between methods doesn't show that they're right.", "quantities": [{"quantity": "heaped less flat, for the whole cluster (positive if flat is lower), in eV", "methods_and_checks": ["Slab DFT in our DFT code, on the lowest flat and heaped clusters that a search with learned potentials and DFT found. Each semilocal method relaxed those, and any hybrid's or VASP's values are single points. A positive binding is a gain. One that breaks or much stretches a bond of the slab counts as reacted, and is used only where no other was found, or where most clusters react. A cluster is heaped if an atom sits on top of others, or stands over 1.2 Å above one and clearly further from the slab, so an upright one counts. Any other is called flat, and can be tilted, puckered or even three-dimensional. Either may be a saddle. This method missed our own marks against measurements. In r²SCAN+rVV10, dimers' binding on metals had a median error of 47% (0.09 eV; always guessing the measured median gives 34%), too strong in 6 of 14, with the right sign in 10 of 11 changes over 0.1 eV. Lone atoms' binding, nearly all on metals, had a median error of 26% (0.53 eV; always guessing the measured median gives 15%), too strong in 21 of 26, with the right sign in 48 of 62 changes over 0.1 eV. Whether the flat cluster of six is the lower gave the observed wetting in 50 of 59 pairs, and wrongly said 'wets' in 9 and 'does not wet' in 0, while guessing that metals alone are wetted gets 50. No nitride, silica or passivated face was among these. The search can miss a form's lowest cluster, and the slab, its mesh or a sheet's cell can be too small. A search of twice the effort from another seed, on 25 random pairs whose surface mostly stays intact, ended over 0.1 eV lower for 8 of 129 structures and as much higher for 1 (by at most 1.2 eV, or 11% of that one's binding against free atoms). It found 6 forms that the first hadn't, and missed 3. With a denser mesh (and a metal one layer thicker) or a wider sheet, the binding per atom of 12 clusters of four against free atoms moved by at most 0.09 eV (2%). Heaped less flat moved by at most 0.11 eV (10% of its mean size), but for one case whose new search missed the lowest heap, by 2.0 eV."], "members": [{"member": "2 atoms", "r²SCAN+rVV10": 0.55, "PBEsol": 0.42, "rev-vdW-DF2": 0.39, "HSE06+D3(BJ)": 0.65}, {"member": "3 atoms", "r²SCAN+rVV10": -0.02, "PBEsol": -0.02, "rev-vdW-DF2": -0.03}, {"member": "4 atoms", "note": "Its flat form's atoms differ in height by 1.2 Å, so that form isn't a level layer.", "r²SCAN+rVV10": -1.0, "PBEsol": -0.99, "rev-vdW-DF2": -0.95, "HSE06+D3(BJ)": -0.93}, {"member": "5 atoms", "note": "Its flat form's atoms differ in height by 0.9 Å, so that form isn't a level layer.", "r²SCAN+rVV10": -1.41, "PBEsol": -1.54, "rev-vdW-DF2": -1.35}, {"member": "6 atoms", "r²SCAN+rVV10": -1.48, "PBEsol": -1.73, "rev-vdW-DF2": -1.46, "HSE06+D3(BJ)": -1.35}], "agreement": {"margin": 0.05, "all methods": {"on_each_member's_sign": {"agree": 4, "disagree": 0, "too_close_to_tell": 1}, "on_each_pair's_order": {"agree": 10, "disagree": 0}}, "PBEsol against r²SCAN+rVV10": {"on_each_member's_sign": {"agree": 4, "disagree": 0, "too_close_to_tell": 1}, "on_each_pair's_order": {"agree": 10, "disagree": 0}, "mean_difference": -0.1, "mean_absolute_difference_as_percent_of_the_mean_size": 11.7, "mean_absolute_difference_in_changes_between_members_as_percent_of_their_mean_size": 11.9}, "rev-vdW-DF2 against r²SCAN+rVV10": {"on_each_member's_sign": {"agree": 4, "disagree": 0, "too_close_to_tell": 1}, "on_each_pair's_order": {"agree": 10, "disagree": 0}, "mean_difference": -0.008, "mean_absolute_difference_as_percent_of_the_mean_size": 6.7, "mean_absolute_difference_in_changes_between_members_as_percent_of_their_mean_size": 9.2}, "HSE06+D3(BJ) against r²SCAN+rVV10": {"on_each_member's_sign": {"agree": 3, "disagree": 0}, "on_each_pair's_order": {"agree": 3, "disagree": 0}, "mean_difference": 0.1, "mean_absolute_difference_as_percent_of_the_mean_size": 9.9, "mean_absolute_difference_in_changes_between_members_as_percent_of_their_mean_size": 3.0}}}, {"quantity": "binding of the last atom, against a lone adatom, in eV", "methods_and_checks": ["Slab DFT in our DFT code, on the lowest flat and heaped clusters that a search with learned potentials and DFT found. Each semilocal method relaxed those, and any hybrid's or VASP's values are single points. A positive binding is a gain. One that breaks or much stretches a bond of the slab counts as reacted, and is used only where no other was found, or where most clusters react. A cluster is heaped if an atom sits on top of others, or stands over 1.2 Å above one and clearly further from the slab, so an upright one counts. Any other is called flat, and can be tilted, puckered or even three-dimensional. Either may be a saddle. This method missed our own marks against measurements. In r²SCAN+rVV10, dimers' binding on metals had a median error of 47% (0.09 eV; always guessing the measured median gives 34%), too strong in 6 of 14, with the right sign in 10 of 11 changes over 0.1 eV. Lone atoms' binding, nearly all on metals, had a median error of 26% (0.53 eV; always guessing the measured median gives 15%), too strong in 21 of 26, with the right sign in 48 of 62 changes over 0.1 eV. Whether the flat cluster of six is the lower gave the observed wetting in 50 of 59 pairs, and wrongly said 'wets' in 9 and 'does not wet' in 0, while guessing that metals alone are wetted gets 50. No nitride, silica or passivated face was among these. The search can miss a form's lowest cluster, and the slab, its mesh or a sheet's cell can be too small. A search of twice the effort from another seed, on 25 random pairs whose surface mostly stays intact, ended over 0.1 eV lower for 8 of 129 structures and as much higher for 1 (by at most 1.2 eV, or 11% of that one's binding against free atoms). It found 6 forms that the first hadn't, and missed 3. With a denser mesh (and a metal one layer thicker) or a wider sheet, the binding per atom of 12 clusters of four against free atoms moved by at most 0.09 eV (2%). Heaped less flat moved by at most 0.11 eV (10% of its mean size), but for one case whose new search missed the lowest heap, by 2.0 eV."], "members": [{"member": "2 atoms", "r²SCAN+rVV10": 2.02, "PBEsol": 2.39, "rev-vdW-DF2": 2.19, "HSE06+D3(BJ)": 2.02}, {"member": "3 atoms", "r²SCAN+rVV10": 1.6, "PBEsol": 1.86, "rev-vdW-DF2": 1.66}, {"member": "4 atoms", "note": "Its flat form's atoms differ in height by 1.2 Å, so that form isn't a level layer.", "r²SCAN+rVV10": 2.5, "PBEsol": 2.89, "rev-vdW-DF2": 2.65}, {"member": "5 atoms", "note": "Its flat form's atoms differ in height by 0.9 Å, so that form isn't a level layer.", "r²SCAN+rVV10": 0.94, "PBEsol": 1.17, "rev-vdW-DF2": 1.02}, {"member": "6 atoms", "r²SCAN+rVV10": 1.74, "PBEsol": 2.22, "rev-vdW-DF2": 1.92}], "agreement": {"margin": 0.05, "all methods": {"on_each_member's_sign": {"agree": 5, "disagree": 0}, "on_each_pair's_order": {"agree": 10, "disagree": 0}}, "PBEsol against r²SCAN+rVV10": {"on_each_member's_sign": {"agree": 5, "disagree": 0}, "on_each_pair's_order": {"agree": 10, "disagree": 0}, "mean_difference": 0.346, "mean_absolute_difference_as_percent_of_the_mean_size": 19.7, "mean_absolute_difference_in_changes_between_members_as_percent_of_their_mean_size": 17.8}, "rev-vdW-DF2 against r²SCAN+rVV10": {"on_each_member's_sign": {"agree": 5, "disagree": 0}, "on_each_pair's_order": {"agree": 10, "disagree": 0}, "mean_difference": 0.128, "mean_absolute_difference_as_percent_of_the_mean_size": 7.3, "mean_absolute_difference_in_changes_between_members_as_percent_of_their_mean_size": 9.3}}}]}